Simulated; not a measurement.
{"material": "Pca2₁ HfO₂(110) on P-4m2 AlInP₂(100) [zincblende (110)]", "family": "junctions of semiconductors and insulators", "design": {"substrate": "AlInP2", "film": "HfO2 Pca2_1", "fit": 1}, "method": "One abrupt interface between two stoichiometric slabs in vacuum, at 0 K, with the film strained to the substrate. Indices are on the axes of each space group's standard setting. Each crystal was relaxed beforehand in r²SCAN+rVV10 in VASP. The learned potential PET-MAD ranked its faces and endings, and with D3 chose the arrangement, and but for magnetic metals and some other magnets set the film's thinning and inner displacements and each slab's far face, which DFT holds as they are. r²SCAN+rVV10 in our DFT code (PAW, 480 eV, dipole correction) relaxed up to 6 Å on each side of the interface, and the same atoms of each slab alone, for up to three pairs of endings. The values are those of the pair with the highest work of separation less the cost of its two cuts, which is the potential's less what the bare slabs gain in DFT. Band edges are those of the unstrained bulk crystals in HSE06, plus any spin–orbit shift from r²SCAN in VASP, lined up by the atoms' potentials in each slab's middle, and followed to the interface along any field there.", "check_against_measurements": {"summary": "The valence offsets were compared with published measurements on 103 pairs, whatever face was measured, and the conduction offsets on 40, many of them derived from measured gaps. They were 0.91 and 0.93 eV off (root mean square). Half of the valence offsets were within 0.38 eV, but 19 missed by over 1 eV, and the worst by 3.9 eV. Sorted afterwards, those with a face that is said to be made neutral by a partly filled plane, or with a warning of a field, did no better than predicting no change, and those with a gap of over 6 eV were about 1.2 eV off. The work and the dipole are unchecked. About a fifth of the library was added after this comparison: most of its magnets, ordered alloys and semimetals, every crystal of over 24 atoms, and those with Pr, Nd or a noble gas.", "properties": {"valence offset": {"bar": "missed, with a mean error in a change of 0.92 eV, against a bar of 0.35 and 1.76 for predicting no change", "least_change_taken_as_resolved": "0.95 eV"}, "conduction offset": {"bar": "missed, with a mean error in a change of 0.70 eV, against a bar of 0.35 and 1.42 for predicting no change", "least_change_taken_as_resolved": "0.95 eV"}}}, "warnings": ["Under this face, AlInP₂'s ordered cell has planes with unlike shares of In and Al, where a random alloy's are alike. So its bare levels and the values belong to this ordering and ending, and needn't be the alloy's.", "AlInP₂ is a small ordered cell, which stands for a crystal whose mixed atoms are usually disordered. Its gap and band edges may differ from a random one's by a few tenths of an eV.", "Nothing tests how far the two crystals would react in time, or whether this interface could be grown. Other faces, endings or oxygen contents can give very different values."], "caution": "Some of these results are doubtful; see the notes after them.", "substrate": {"formula": "AlInP2", "space_group": "P-4m2", "lattice_lengths_A": [4.0, 4.0, 5.688], "face": "(100)", "cells_in_the_ending": 1, "outer_planes_before_relaxing": "AlP, InP at 2.0 Å", "on_the_relaxed_bare_face": "each element's outermost atom lies at a depth of 0.0 Å for P, 0.7 Å for Al and 2.1 Å for In", "hse06_gap_eV": 2.19, "r2scan_rvv10_gap_without_spin_orbit_coupling_eV": 1.84, "spin_orbit_coupling_included": true, "bare_ionisation_energy_eV": 5.94, "bare_electron_affinity_eV": 3.76}, "film": {"formula": "HfO2", "space_group": "Pca2_1", "lattice_lengths_A": [5.223, 5.015, 5.037], "face": "(110)", "cells_in_the_ending": 1, "outer_planes_before_relaxing": "O, Hf₂O at 0.6 Å, O₂ at 0.9 Å, HfO₃ at 2.4 Å", "on_the_relaxed_bare_face": "each element's outermost atom lies at a depth of 0.0 Å for O and 0.9 Å for Hf", "note": "The lattice lengths are the unstrained crystal's, and the bare levels the strained film's.", "hse06_gap_eV": 6.04, "r2scan_rvv10_gap_without_spin_orbit_coupling_eV": 4.95, "spin_orbit_coupling_included": true, "bare_ionisation_energy_eV": 7.24, "bare_electron_affinity_eV": 1.2}, "fit": "2 cells of HfO₂(110) on 3 of AlInP₂(100), with [1-10] along [011], in 68.2 Å² and 180 atoms; the film is strained by −2.5% and −4.0% in the plane and +2.7% along its normal", "values": {"valence_offset_eV": -3.39, "conduction_offset_eV": 0.46, "work_of_separation_J_per_m2": 1.33, "shortest_distance_across_A": 1.72, "interface_dipole_eV": -2.09, "alignment": "straddling (type I), with the lower conduction edge in AlInP₂ and the higher valence edge in AlInP₂"}, "standard_errors": {"work_of_separation_J_per_m2": 0.1, "valence_offset_eV": 0.03, "conduction_offset_eV": 0.03, "interface_dipole_eV": 0.31}, "definitions": {"valence_offset_eV": "The film's valence edge less the substrate's.", "conduction_offset_eV": "The film's conduction edge less the substrate's.", "work_of_separation_J_per_m2": "The energy to part the interface into two relaxed slabs, with the film still strained.", "shortest_distance_across_A": "The shortest distance between an atom of the substrate and one of the film.", "interface_dipole_eV": "How far joining raises the film's levels against the substrate's, from where a common vacuum level puts them.", "standard_errors": "Rough allowances for tied endings, a field in a slab, charge in r²SCAN's bands or a semimetal's gap on the k-mesh. They aren't statistical, and leave out the method's own error."}, "search": ["the learned potential PET-MAD, with D3's dispersion, relaxed 64 placings of 4 pairs of endings, and has a work of separation of 1.42 J/m² for this one", "AlInP₂ ends, before relaxing and in one cell of its face, in AlP, InP at 2.0 Å", "HfO₂ ends, before relaxing and in one cell of its face, in O, Hf₂O at 0.6 Å, O₂ at 0.9 Å, HfO₃ at 2.4 Å", "AlInP₂'s indices are on its ordered cell's axes, and its (100) is the (110) face of its parent zincblende"], "other_endings": ["in the same DFT with HfO₂ ending in HfO₃, Hf at 0.4 Å, O at 0.9 Å, O at 1.3 Å, which ranks 0.00 J/m² behind: valence offset −3.32 eV, conduction offset +0.53 eV, dipole −1.47 eV and work of separation 1.52 J/m², with a bare ionisation energy of 7.80 eV for HfO₂ and O–Al nearest across (its joined cell's furthest atom, of O, moved 2.26 Å; less sure, for a rearranged joined cell, a rearranged bare slab and the start of a reaction or of mixing)", "in the same DFT with AlInP₂ ending in InP, AlP at 2.0 Å and HfO₂ ending in HfO₃, Hf at 0.4 Å, O at 0.9 Å, O at 1.3 Å, which ranks 0.60 J/m² behind: valence offset −2.34 eV, conduction offset +1.51 eV, dipole −0.32 eV and work of separation 0.92 J/m², with a bare ionisation energy of 5.78 eV for AlInP₂, a bare ionisation energy of 7.80 eV for HfO₂ and O–In nearest across (its joined cell's furthest atom, of O, moved 1.36 Å; less sure, for a rearranged joined cell and a rearranged bare slab)", "another pair of endings ties with the first, in this ranking or in the potential's alone, so its values could have come first"], "bonding": "shortest distance across 1.72 Å (O–Al, the film's atom first); contacts within 1.17 times their covalent radii and 0.7 Å of both atoms' shortest: O–Al 2.9 per nm² at 1.72–1.75 Å, Hf–P 2.9 per nm² at 2.60–2.82 Å", "structure": {"cell_A": [[4.0, 5.688, 0.0], [-7.999, 5.688, 0.0], [0.0, 0.0, 51.84]], "symbols": "In P Al P In P Al P In P Al P In P Al P In P Al P In P Al P In P Al P In P Al P In P Al P In P Al P In P Al P In P Al P In P Al P In P Al P In P Al P O Hf Hf O O O O O O Hf Hf O O Hf Hf O O O O O O Hf Hf O O Hf Hf O O O O O O Hf Hf O O Hf Hf O O O O O O Hf Hf O O Hf Hf O O O O O O Hf Hf O O Hf Hf O O O O O O Hf Hf O O Hf Hf O O O O O O Hf Hf O O Hf Hf O O O O O O Hf Hf O O Hf Hf O O O O O O Hf Hf O O Hf Hf O O O O O O Hf Hf O", "substrate_atoms": 60, "positions_from_the_learned_potential_A": [[-4.01, 5.27, 7.21], [-2.0, 9.63, 6.63], [-2.0, 8.51, 8.72], [-4.0, 7.22, 8.77], [-4.0, 5.67, 10.81], [-2.0, 9.79, 10.76], [-2.0, 8.53, 12.78], [-4.0, 7.24, 12.78], [-4.0, 5.69, 14.78], [-2.0, 9.83, 14.78], [-2.0, 8.53, 16.78], [-4.0, 7.24, 16.78], [-4.0, 5.69, 18.78], [-2.0, 9.83, 18.78], [-2.0, 8.48, 20.76], [-4.02, 7.19, 20.84], [-4.03, 5.62, 22.92], [-2.02, 9.75, 22.73], [-2.04, 8.56, 24.79], [-4.07, 7.13, 25.0], [-4.01, 10.95, 7.21], [1.99, 3.94, 6.63], [-6.0, 8.51, 8.72], [-0.0, 1.53, 8.77], [-4.0, 11.36, 10.81], [2.0, 4.11, 10.76], [-6.0, 8.53, 12.78], [0.0, 1.55, 12.78], [0.0, 0.0, 14.78], [2.0, 4.14, 14.78], [-6.0, 8.53, 16.78], [0.0, 1.55, 16.78], [0.0, 0.0, 18.78], [2.0, 4.14, 18.78], [-6.01, 8.52, 20.75], [0.0, 1.53, 20.78], [-7.96, 5.67, 22.84], [1.98, 4.19, 22.7], [-6.05, 8.15, 24.27], [0.01, 1.4, 24.89], [-0.01, 5.27, 7.21], [-2.0, 3.94, 6.63], [-2.0, 2.82, 8.72], [-0.0, 7.22, 8.77], [0.0, 5.67, 10.81], [-2.0, 4.11, 10.76], [-2.0, 2.84, 12.78], [0.0, 7.24, 12.78], [0.0, 5.69, 14.78], [-2.0, 4.14, 14.78], [-2.0, 2.84, 16.78], [0.0, 7.24, 16.78], [0.0, 5.69, 18.78], [-2.0, 4.14, 18.78], [-1.99, 2.83, 20.73], [0.02, 7.23, 20.8], [0.0, 5.78, 22.95], [-1.95, 4.22, 22.6], [-1.81, 2.87, 24.51], [0.12, 7.42, 24.89], [-1.42, 7.8, 45.21], [-4.73, 3.82, 44.35], [-2.59, 6.55, 44.2], [-4.54, 5.99, 44.3], [-2.63, 9.95, 44.05], [-2.62, 4.51, 44.24], [-3.4, 7.59, 42.66], [-0.46, 8.71, 42.59], [-1.37, 6.21, 42.59], [-5.41, 6.91, 42.6], [-3.41, 9.7, 42.26], [-5.83, 5.2, 41.66], [-3.03, 4.88, 41.4], [-2.51, 6.76, 40.74], [-4.55, 3.88, 40.59], [-2.56, 8.83, 40.47], [-4.53, 7.06, 40.43], [-0.48, 7.48, 40.4], [-5.33, 4.84, 38.92], [-2.28, 5.98, 38.9], [-3.3, 3.52, 38.84], [-3.3, 9.91, 38.71], [-5.35, 6.96, 38.56], [-3.74, 8.1, 37.99], [-0.93, 7.84, 37.62], [-4.4, 4.05, 37.04], [-2.47, 6.82, 36.89], [-4.48, 6.1, 36.76], [-2.45, 10.01, 36.71], [-2.4, 4.75, 36.68], [-3.25, 7.8, 35.21], [-4.2, 3.25, 35.18], [-1.22, 6.48, 35.13], [-5.22, 7.18, 34.99], [-3.27, 9.92, 34.85], [-5.65, 5.37, 34.27], [-2.85, 5.11, 33.9], [-2.32, 7.01, 33.32], [-4.39, 4.09, 33.18], [-2.4, 9.06, 33.04], [-4.37, 7.28, 32.99], [-0.32, 7.71, 32.97], [-5.2, 5.05, 31.46], [-1.86, 6.28, 31.5], [-3.16, 3.69, 31.39], [-3.15, 10.1, 31.27], [-5.23, 7.25, 31.15], [-3.5, 8.21, 30.72], [-0.37, 7.78, 29.68], [-4.15, 4.25, 29.6], [-2.35, 7.16, 29.44], [-4.48, 6.26, 29.25], [-2.11, 9.73, 29.23], [-2.23, 5.12, 29.45], [-3.4, 8.01, 27.94], [-3.33, 3.56, 27.8], [-1.46, 6.6, 27.57], [-5.24, 7.4, 27.58], [-3.33, 10.02, 27.58], [-2.22, 9.75, 26.04], [2.58, 4.96, 45.21], [-0.73, 0.98, 44.35], [1.41, 3.7, 44.2], [-0.54, 3.14, 44.3], [1.37, 7.11, 44.05], [-6.62, 7.36, 44.24], [0.6, 4.75, 42.66], [3.54, 5.86, 42.59], [-5.37, 9.06, 42.59], [-1.41, 4.07, 42.6], [0.59, 6.86, 42.26], [-1.83, 2.35, 41.66], [0.97, 2.04, 41.4], [1.49, 3.92, 40.74], [-0.55, 1.03, 40.59], [1.44, 5.99, 40.47], [-0.53, 4.22, 40.43], [-4.48, 10.32, 40.4], [-1.33, 2.0, 38.92], [1.72, 3.14, 38.9], [-7.3, 6.37, 38.84], [0.7, 7.06, 38.71], [-1.35, 4.12, 38.56], [0.26, 5.26, 37.99], [3.07, 5.0, 37.62], [-0.4, 1.21, 37.04], [1.53, 3.97, 36.89], [-0.48, 3.26, 36.76], [1.54, 7.17, 36.71], [-6.4, 7.59, 36.68], [0.75, 4.96, 35.21], [-0.2, 0.41, 35.18], [-5.22, 9.32, 35.13], [-1.22, 4.34, 34.99], [0.73, 7.08, 34.85], [-1.65, 2.53, 34.27], [1.15, 2.27, 33.9], [1.68, 4.17, 33.32], [-0.39, 1.24, 33.18], [1.6, 6.22, 33.04], [-0.37, 4.44, 32.99], [-4.32, 10.55, 32.97], [-1.25, 2.13, 31.32], [1.95, 3.38, 31.54], [-7.2, 6.55, 31.3], [0.79, 7.22, 31.35], [-1.14, 4.33, 31.1], [0.55, 5.41, 30.53], [-4.49, 10.67, 29.71], [-0.11, 1.41, 29.46], [1.62, 4.46, 29.07], [-0.44, 3.44, 29.16], [2.05, 6.81, 28.67], [-6.16, 8.1, 29.31], [0.56, 5.14, 27.5], [-7.06, 6.35, 27.83], [-5.3, 9.43, 27.29], [-1.4, 4.56, 27.57], [0.43, 7.23, 27.52], [-1.56, 4.03, 25.76]], "relaxed_positions_A": [[-4.01, 5.27, 7.21], [-2.0, 9.63, 6.63], [-2.0, 8.51, 8.72], [-4.0, 7.22, 8.77], [-4.0, 5.67, 10.81], [-2.0, 9.79, 10.76], [-2.0, 8.53, 12.78], [-4.0, 7.24, 12.78], [-4.0, 5.69, 14.78], [-2.0, 9.83, 14.78], [-2.0, 8.53, 16.78], [-4.0, 7.24, 16.78], [-4.0, 5.69, 18.78], [-2.0, 9.83, 18.78], [-2.0, 8.5, 20.76], [-4.02, 7.2, 20.85], [-4.04, 5.65, 22.92], [-2.01, 9.76, 22.75], [-2.04, 8.57, 24.81], [-4.07, 7.14, 25.05], [-4.01, 10.95, 7.21], [1.99, 3.94, 6.63], [-6.0, 8.51, 8.72], [-0.0, 1.53, 8.77], [-4.0, 11.36, 10.81], [2.0, 4.11, 10.76], [-6.0, 8.53, 12.78], [0.0, 1.55, 12.78], [0.0, 0.0, 14.78], [2.0, 4.14, 14.78], [-6.0, 8.53, 16.78], [0.0, 1.55, 16.78], [0.0, 0.0, 18.78], [2.0, 4.14, 18.78], [-6.0, 8.52, 20.75], [0.01, 1.53, 20.8], [-7.94, 5.68, 22.85], [2.0, 4.19, 22.73], [-6.04, 8.18, 24.31], [0.01, 1.41, 24.94], [-0.01, 5.27, 7.21], [-2.0, 3.94, 6.63], [-2.0, 2.82, 8.72], [-0.0, 7.22, 8.77], [0.0, 5.67, 10.81], [-2.0, 4.11, 10.76], [-2.0, 2.84, 12.78], [0.0, 7.24, 12.78], [0.0, 5.69, 14.78], [-2.0, 4.14, 14.78], [-2.0, 2.84, 16.78], [0.0, 7.24, 16.78], [0.0, 5.69, 18.78], [-2.0, 4.14, 18.78], [-1.98, 2.84, 20.73], [0.02, 7.23, 20.81], [0.01, 5.76, 22.9], [-1.97, 4.24, 22.62], [-1.81, 2.88, 24.51], [0.12, 7.4, 24.86], [-1.42, 7.78, 45.25], [-4.73, 3.8, 44.38], [-2.59, 6.53, 44.24], [-4.55, 5.97, 44.34], [-2.63, 9.93, 44.08], [-2.62, 4.49, 44.28], [-3.4, 7.57, 42.7], [-0.47, 8.69, 42.63], [-1.37, 6.19, 42.63], [-5.42, 6.89, 42.63], [-3.41, 9.68, 42.29], [-5.83, 5.18, 41.7], [-3.04, 4.86, 41.44], [-2.51, 6.74, 40.78], [-4.55, 3.86, 40.62], [-2.56, 8.81, 40.5], [-4.54, 7.04, 40.46], [-0.49, 7.46, 40.44], [-5.33, 4.82, 38.96], [-2.28, 5.96, 38.93], [-3.31, 3.5, 38.88], [-3.31, 9.89, 38.74], [-5.35, 6.94, 38.6], [-3.74, 8.08, 38.02], [-0.93, 7.82, 37.65], [-4.4, 4.03, 37.07], [-2.48, 6.8, 36.93], [-4.49, 6.08, 36.8], [-2.46, 9.99, 36.74], [-2.4, 4.73, 36.72], [-3.25, 7.78, 35.24], [-4.2, 3.23, 35.22], [-1.23, 6.46, 35.17], [-5.23, 7.16, 35.03], [-3.27, 9.9, 34.89], [-5.66, 5.35, 34.31], [-2.85, 5.09, 33.94], [-2.32, 6.99, 33.36], [-4.4, 4.07, 33.22], [-2.41, 9.04, 33.08], [-4.38, 7.26, 33.03], [-0.32, 7.69, 33.0], [-5.19, 5.04, 31.52], [-1.91, 6.23, 31.55], [-3.14, 3.69, 31.46], [-3.15, 10.09, 31.28], [-5.24, 7.24, 31.17], [-3.51, 8.21, 30.77], [-0.44, 7.82, 29.86], [-4.15, 4.23, 29.65], [-2.35, 7.14, 29.48], [-4.49, 6.25, 29.3], [-2.12, 9.76, 29.28], [-2.24, 5.11, 29.48], [-3.41, 8.0, 28.0], [-3.35, 3.5, 27.89], [-1.43, 6.62, 27.63], [-5.24, 7.4, 27.61], [-3.32, 10.01, 27.6], [-2.18, 9.73, 26.11], [2.58, 4.94, 45.25], [-0.73, 0.96, 44.38], [1.41, 3.68, 44.24], [-0.55, 3.12, 44.34], [1.37, 7.09, 44.08], [-6.62, 7.34, 44.28], [0.6, 4.73, 42.7], [3.53, 5.84, 42.63], [-5.37, 9.04, 42.63], [-1.42, 4.04, 42.63], [0.59, 6.84, 42.29], [-1.83, 2.33, 41.7], [0.96, 2.02, 41.44], [1.49, 3.9, 40.78], [-0.55, 1.01, 40.62], [1.44, 5.97, 40.5], [-0.54, 4.2, 40.46], [-4.49, 10.3, 40.44], [-1.33, 1.98, 38.96], [1.72, 3.12, 38.93], [-7.31, 6.35, 38.88], [0.69, 7.04, 38.74], [-1.35, 4.1, 38.6], [0.26, 5.24, 38.02], [3.07, 4.98, 37.65], [-0.4, 1.19, 37.07], [1.52, 3.95, 36.93], [-0.49, 3.24, 36.8], [1.54, 7.15, 36.74], [-6.4, 7.57, 36.72], [0.75, 4.94, 35.24], [-0.2, 0.39, 35.22], [-5.22, 9.3, 35.17], [-1.23, 4.32, 35.03], [0.73, 7.06, 34.89], [-1.66, 2.51, 34.31], [1.15, 2.25, 33.94], [1.68, 4.15, 33.36], [-0.4, 1.22, 33.22], [1.59, 6.2, 33.08], [-0.38, 4.42, 33.03], [-4.32, 10.53, 33.0], [-1.23, 2.12, 31.37], [1.91, 3.36, 31.59], [-7.2, 6.53, 31.34], [0.8, 7.22, 31.38], [-1.13, 4.32, 31.13], [0.54, 5.41, 30.56], [-4.52, 10.66, 29.78], [-0.12, 1.39, 29.48], [1.61, 4.46, 29.08], [-0.45, 3.42, 29.19], [2.04, 6.79, 28.69], [-6.16, 8.1, 29.34], [0.54, 5.11, 27.5], [-7.06, 6.34, 27.88], [-5.29, 9.43, 27.32], [-1.42, 4.56, 27.6], [0.45, 7.2, 27.43], [-1.61, 3.99, 25.82]], "largest_force_eV_per_A": 0.066}, "notes_on_the_results": {"warnings": ["In the slab of HfO₂, the elements' potentials have shifted from the bulk's by amounts that differ by 0.38 eV, and their mean places its edges.", "The joined cell has rearranged, moving an atom of O in HfO₂ by 1.9 Å, and another search could end elsewhere.", "The crystals have begun to react or mix, and the values include that. These atoms have lost at least half of their shortest bonds to their own crystal, and are bonded to the other: 2 O of HfO₂ (from Hf to Al)."]}, "run_times": ["structure search with the learned potential PET-MAD and D3 (180 atoms): 521 s on 16 vCPUs (Intel Xeon).", "r²SCAN+rVV10 potentials and edges of a bulk crystal in our DFT code, 2 runs (4 to 12 atoms): 5 to 10 s each on 16 vCPUs (AMD EPYC, Intel Xeon).", "HSE06 band edges of a bulk crystal in our DFT code, 2 runs (4 to 12 atoms): 7 to 11 s each on 16 vCPUs (AMD EPYC).", "r²SCAN+rVV10 relaxation of a slab in our DFT code, 7 runs (60 to 180 atoms): 30 to 858 s each on 16 vCPUs (AMD EPYC, Intel Xeon).", "r²SCAN+rVV10 single point of a slab in our DFT code, 7 runs (60 to 180 atoms): 25 to 289 s each on 16 vCPUs (AMD EPYC, Intel Xeon)."]}